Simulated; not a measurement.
{"material": "C2/m CoGe(100) on F-43m InP(110)", "family": "metals on semiconductors and insulators", "design": {"substrate": "InP", "film": "CoGe", "fit": 1}, "method": "One abrupt interface between two stoichiometric slabs in vacuum, at 0 K, with the film strained to the substrate. Indices are on the axes of each space group's standard setting. Each crystal was relaxed beforehand in r²SCAN+rVV10 in VASP. The learned potential PET-MAD ranked its faces and endings, and with D3 chose the arrangement, and but for magnetic metals and some other magnets set the film's thinning and inner displacements and each slab's far face, which DFT holds as they are. r²SCAN+rVV10 in our DFT code (PAW, 480 eV, dipole correction) relaxed up to 6 Å on each side of the interface, and the same atoms of each slab alone, for up to three pairs of endings. The values are those of the pair with the highest work of separation less the cost of its two cuts, which is the potential's less what the bare slabs gain in DFT. Band edges are those of the unstrained bulk crystals in HSE06, plus any spin–orbit shift from r²SCAN in VASP, lined up by the atoms' potentials in each slab's middle, and followed to the interface along any field there.", "check_against_measurements": {"summary": "The barriers were compared with published measurements on 249 pairs, whatever face was measured and with a pair's two barriers related by its measured gap, and were 0.45 eV off for electrons and 0.53 for holes (root mean square), with the largest misses on wide gaps. Their differences between two substrates under one metal beat predicting none, though for electrons only narrowly without the gaps of over 5 eV, but those between two metals on one substrate didn't: they were 0.44 eV off against 0.38, though 70% of those measured at 0.2 eV or more had the right sign. The works were compared with those of 62 pairs, mostly from liquid drops on ceramics or glass and then raised by 28% (the median by which the solid metals' calculated surface energies exceed their liquids' measured surface tensions), and were 0.76 J/m² too high on average, most of all on nitrides, SiC and diamond, and their differences were worse than predicting none (1.04 against 0.54 J/m²). The dipole is unchecked. Where two metals' barriers were calculated to differ by 0.65 eV or more, the measured difference was typically a third of that, so a ranking of metals is the calculation's, and may not hold in real contacts. The 25 electron barriers that were calculated at 0.6 eV or less, with 1.5 eV or more for holes, were 0.5 eV too low on average. About a fifth of the library was added after this comparison: most of its magnets, ordered alloys and semimetals, every crystal of over 24 atoms, and those with Pr, Nd or a noble gas. Eleven electron barriers with those metals, seven of them Cr's, were then 0.77 eV off, or 0.43 without Cr on BN, which was 2.2 eV too low. Three more were stopped unfinished.", "properties": {"electron barrier": {"bar": "missed, with an error in a change of substrate of 0.63 eV, against a bar of 0.40 and 1.31 for predicting no change", "least_change_taken_as_resolved": "0.65 eV"}, "hole barrier": {"bar": "missed, with an error in a change of substrate of 0.80 eV, against a bar of 0.40 and 1.71 for predicting no change", "least_change_taken_as_resolved": "0.8 eV"}}, "failed": {"a barrier's change between two metals on one substrate": "an error of 0.44 eV, against a bar of 0.40 and 0.38 for predicting no change", "work of separation": "an error in a change of 1.04 J/m², against a bar of 0.45 and 0.54 for predicting no change"}}, "known_limit": "Against measurements of liquid metals on crystals with a gap, this method's works of separation did worse than predicting no change. They are those of ideal, clean faces, and can be many times the measured ones, above all on diamond, SiC and nitrides. Our DFT code often warns that a k-mesh, which is shifted off Γ, lacks the crystal's symmetry. For 107 bulk crystals with that warning, the HSE06 gaps were within 0.1 eV of VASP's. Its effect on the slabs is untested.", "warnings": ["Nothing tests how far the two crystals would react in time, or whether this interface could be grown. Other faces, endings or oxygen contents can give very different values."], "caution": "Some of these results are doubtful; see the notes after them.", "substrate": {"formula": "InP", "space_group": "F-43m", "lattice_lengths_A": [5.886, 5.886, 5.886], "face": "(110)", "cells_in_the_ending": 1, "outer_planes_before_relaxing": "InP, InP at 2.1 Å", "on_the_relaxed_bare_face": "each element's outermost atom lies at a depth of 0.0 Å for P and 0.7 Å for In", "hse06_gap_eV": 1.38, "r2scan_rvv10_gap_without_spin_orbit_coupling_eV": 1.06, "spin_orbit_coupling_included": true, "bare_ionisation_energy_eV": 5.61, "bare_electron_affinity_eV": 4.23}, "film": {"formula": "CoGe", "space_group": "C2/m", "lattice_lengths_A": [11.555, 3.704, 4.861], "face": "(100)", "cells_in_the_ending": 1, "outer_planes_before_relaxing": "CoGe, CoGe at 1.4 Å, Ge at 2.8 Å", "on_the_relaxed_bare_face": "each element's outermost atom lies at a depth of 0.0 Å for Ge and 0.3 Å for Co", "note": "The lattice lengths are the unstrained crystal's, and the bare levels the strained film's.", "bare_work_function_eV": 4.74}, "fit": "4 cells of CoGe(100) on 3 of InP(110), with [010] along [1-1-2], in 73.5 Å² and 162 atoms; the film is strained by +4.9% and −2.7% in the plane and −0.7% along its normal", "values": {"electron_barrier_eV": 0.28, "hole_barrier_eV": 1.1, "work_of_separation_J_per_m2": 1.67, "shortest_distance_across_A": 2.14, "interface_dipole_eV": 0.23}, "standard_errors": {}, "definitions": {"electron_barrier_eV": "The substrate's conduction edge less the Fermi level.", "hole_barrier_eV": "The Fermi level less the substrate's valence edge.", "work_of_separation_J_per_m2": "The energy to part the interface into two relaxed slabs, with the film still strained.", "shortest_distance_across_A": "The shortest distance between an atom of the substrate and one of the film.", "interface_dipole_eV": "How far joining raises the film's levels against the substrate's, from where a common vacuum level puts them."}, "search": ["the learned potential PET-MAD, with D3's dispersion, relaxed 32 placings of 2 pairs of endings, and has a work of separation of 1.72 J/m² for this one", "InP ends, before relaxing and in one cell of its face, in InP, InP at 2.1 Å", "CoGe ends, before relaxing and in one cell of its face, in CoGe, CoGe at 1.4 Å, Ge at 2.8 Å"], "other_endings": ["in the same DFT with CoGe ending in Ge, Co₂ at 0.8 Å, Ge at 1.6 Å, CoGe at 3.0 Å, which ranks 0.09 J/m² behind: electron barrier 0.52 eV, hole barrier 0.86 eV, dipole −0.12 eV and work of separation 1.58 J/m², with a bare work function of 4.63 eV for CoGe and Co–P nearest across (its joined cell's furthest atom, of In, moved 1.44 Å; less sure, for a rearranged joined cell)"], "bonding": "shortest distance across 2.14 Å (Co–P, the film's atom first); contacts within 1.17 times their covalent radii and 0.7 Å of both atoms' shortest: Co–P 6.8 per nm² at 2.14–2.27 Å, Ge–P 1.4 per nm² at 2.31 Å, Co–In 8.2 per nm² at 2.51–2.69 Å, Ge–In 4.1 per nm² at 2.72–2.92 Å", "structure": {"cell_A": [[4.162, 5.886, 0.0], [-8.324, 5.886, 0.0], [0.0, 0.0, 51.2]], "symbols": "In P In P In P In P In P In P In P In P In P In P In P In P In P In P In P In P In P In P In P In P In P In P In P In P In P In P In P In P In P In P In P In P In P Ge Co Co Ge Ge Co Co Ge Ge Co Co Ge Ge Co Co Ge Ge Co Co Ge Ge Co Co Ge Ge Co Co Ge Ge Co Co Ge Ge Co Co Ge Ge Co Co Ge Ge Co Co Ge Ge Co Co Ge Ge Co Co Ge Ge Co Co Ge Ge Co Co Ge Ge Co Co Ge Ge Co Co Ge Ge Co Co Ge Ge Co Co Ge Ge Co Co Ge Ge Co Co Ge Ge Co Co Ge Ge Co Co Ge Ge Co Co Ge", "substrate_atoms": 66, "positions_from_the_learned_potential_A": [[-4.16, 5.47, 7.18], [-2.08, 10.12, 6.52], [-2.08, 8.82, 8.74], [-4.16, 7.35, 8.84], [-4.16, 5.87, 10.94], [-2.08, 10.27, 10.88], [-2.08, 8.83, 12.98], [-4.16, 7.36, 12.98], [-4.16, 5.89, 15.06], [-2.08, 10.3, 15.06], [-2.08, 8.83, 17.14], [-4.16, 7.36, 17.14], [-4.16, 5.89, 19.23], [-2.08, 10.3, 19.23], [-2.08, 8.83, 21.31], [-4.16, 7.36, 21.31], [-4.13, 5.96, 23.45], [-6.22, 4.48, 23.44], [-2.06, 9.03, 25.62], [-4.11, 7.48, 25.56], [-3.41, 6.58, 27.82], [-1.26, 9.14, 28.27], [-4.16, 11.35, 7.18], [2.08, 4.23, 6.52], [-6.24, 8.82, 8.74], [0.0, 1.47, 8.84], [-4.16, 11.75, 10.94], [2.08, 4.38, 10.88], [2.08, 2.94, 12.98], [0.0, 1.47, 12.98], [0.0, 0.0, 15.06], [2.08, 4.41, 15.06], [2.08, 2.94, 17.14], [0.0, 1.47, 17.14], [0.0, 0.0, 19.23], [2.08, 4.41, 19.23], [2.08, 2.94, 21.31], [0.0, 1.47, 21.31], [-4.18, 11.74, 23.35], [2.08, 4.37, 23.4], [2.03, 2.94, 25.53], [-0.02, 1.43, 25.42], [-0.34, 0.29, 27.66], [1.81, 4.57, 27.43], [-0.0, 5.47, 7.18], [-2.08, 4.23, 6.52], [-2.08, 2.93, 8.74], [0.0, 7.35, 8.84], [0.0, 5.87, 10.94], [-2.08, 4.38, 10.88], [-2.08, 2.94, 12.98], [-0.0, 7.36, 12.98], [0.0, 5.89, 15.06], [-2.08, 4.41, 15.06], [-2.08, 2.94, 17.14], [-0.0, 7.36, 17.14], [0.0, 5.89, 19.23], [-2.08, 4.41, 19.23], [-2.08, 2.94, 21.31], [-0.0, 7.36, 21.31], [-0.03, 5.77, 23.25], [-2.13, 4.38, 23.4], [-2.19, 2.76, 25.37], [-0.17, 7.36, 25.18], [-0.47, 5.87, 27.15], [-2.27, 3.99, 27.58], [-1.03, 2.66, 44.68], [1.01, 3.42, 44.02], [-1.02, 4.86, 44.06], [-7.27, 7.07, 43.38], [-0.02, 4.15, 42.02], [-6.27, 8.57, 41.82], [-1.87, 3.25, 40.74], [0.19, 1.79, 40.54], [-0.89, 4.77, 39.28], [-0.87, 2.55, 38.48], [-7.12, 6.96, 38.49], [1.23, 3.27, 37.69], [-1.93, 3.29, 36.42], [0.15, 1.82, 36.23], [-5.84, 8.27, 35.08], [0.4, 3.86, 34.9], [-6.89, 6.8, 33.61], [-0.67, 4.6, 32.86], [1.44, 3.13, 32.87], [-0.64, 2.39, 32.17], [-5.91, 8.37, 30.79], [0.36, 3.84, 30.66], [0.72, 1.4, 29.63], [-1.12, 2.82, 29.21], [-5.19, 5.6, 44.68], [-3.15, 6.36, 44.02], [-5.18, 7.8, 44.06], [-3.1, 4.12, 43.38], [-4.18, 7.09, 42.02], [-2.11, 5.63, 41.82], [-6.04, 6.19, 40.74], [-3.97, 4.74, 40.54], [-5.06, 7.71, 39.28], [-5.03, 5.49, 38.48], [-2.96, 4.02, 38.49], [-2.94, 6.21, 37.69], [-6.09, 6.23, 36.42], [-4.01, 4.76, 36.23], [-1.68, 5.32, 35.08], [-3.76, 6.8, 34.9], [-2.76, 3.88, 33.63], [-4.8, 7.55, 32.8], [-2.75, 6.04, 32.8], [-4.82, 5.33, 32.0], [-1.78, 5.28, 30.72], [-3.7, 6.82, 30.5], [-3.82, 4.44, 29.14], [-5.73, 5.95, 29.41], [1.05, 5.6, 44.68], [3.1, 6.36, 44.02], [1.06, 7.8, 44.06], [-5.18, 10.01, 43.38], [2.06, 7.09, 42.02], [-4.19, 11.51, 41.82], [0.21, 6.19, 40.74], [2.27, 4.74, 40.54], [1.19, 7.71, 39.28], [1.21, 5.49, 38.48], [-5.04, 9.91, 38.49], [3.31, 6.21, 37.69], [0.15, 6.23, 36.42], [2.23, 4.76, 36.23], [-3.76, 11.21, 35.08], [2.48, 6.8, 34.9], [-4.81, 9.75, 33.62], [1.43, 7.56, 32.85], [3.51, 6.07, 32.86], [1.44, 5.34, 32.15], [-3.88, 11.23, 30.82], [2.46, 6.88, 30.62], [2.68, 4.43, 29.44], [0.65, 5.91, 29.6], [-3.11, 8.54, 44.68], [-1.07, 9.3, 44.02], [-3.1, 10.74, 44.06], [-1.02, 7.07, 43.38], [-2.1, 10.04, 42.02], [-0.03, 8.57, 41.82], [-3.95, 9.14, 40.74], [-1.89, 7.68, 40.54], [-2.98, 10.65, 39.28], [-2.95, 8.44, 38.48], [-0.88, 6.96, 38.49], [-0.85, 9.16, 37.69], [-4.01, 9.18, 36.42], [-1.93, 7.71, 36.23], [0.4, 8.27, 35.08], [-1.68, 9.74, 34.9], [-0.69, 6.84, 33.6], [-2.73, 10.48, 32.82], [-0.63, 9.03, 32.78], [-2.7, 8.25, 32.05], [0.47, 8.38, 30.72], [-1.7, 9.67, 30.48], [-1.27, 7.27, 29.34], [-3.7, 8.98, 29.36]], "relaxed_positions_A": [[-4.16, 5.47, 7.18], [-2.08, 10.12, 6.52], [-2.08, 8.82, 8.74], [-4.16, 7.35, 8.84], [-4.16, 5.87, 10.94], [-2.08, 10.27, 10.88], [-2.08, 8.83, 12.98], [-4.16, 7.36, 12.98], [-4.16, 5.89, 15.06], [-2.08, 10.3, 15.06], [-2.08, 8.83, 17.14], [-4.16, 7.36, 17.14], [-4.16, 5.89, 19.23], [-2.08, 10.3, 19.23], [-2.08, 8.83, 21.31], [-4.16, 7.36, 21.31], [-4.12, 5.95, 23.45], [-6.21, 4.47, 23.42], [-2.05, 9.07, 25.66], [-4.08, 7.46, 25.57], [-3.37, 6.6, 27.86], [-1.19, 9.13, 28.31], [-4.16, 11.35, 7.18], [2.08, 4.23, 6.52], [-6.24, 8.82, 8.74], [0.0, 1.47, 8.84], [-4.16, 11.75, 10.94], [2.08, 4.38, 10.88], [2.08, 2.94, 12.98], [0.0, 1.47, 12.98], [0.0, 0.0, 15.06], [2.08, 4.41, 15.06], [2.08, 2.94, 17.14], [0.0, 1.47, 17.14], [0.0, 0.0, 19.23], [2.08, 4.41, 19.23], [2.08, 2.94, 21.31], [0.0, 1.47, 21.31], [-4.19, 11.72, 23.34], [2.07, 4.35, 23.4], [2.06, 2.88, 25.5], [-0.03, 1.39, 25.43], [-0.34, 0.19, 27.65], [1.75, 4.47, 27.42], [-0.0, 5.47, 7.18], [-2.08, 4.23, 6.52], [-2.08, 2.93, 8.74], [0.0, 7.35, 8.84], [0.0, 5.87, 10.94], [-2.08, 4.38, 10.88], [-2.08, 2.94, 12.98], [0.0, 7.36, 12.98], [0.0, 5.89, 15.06], [-2.08, 4.41, 15.06], [-2.08, 2.94, 17.14], [0.0, 7.36, 17.14], [0.0, 5.89, 19.23], [-2.08, 4.41, 19.23], [-2.08, 2.94, 21.31], [0.0, 7.36, 21.31], [-0.04, 5.78, 23.27], [-2.13, 4.36, 23.41], [-2.19, 2.74, 25.39], [-0.19, 7.35, 25.2], [-0.45, 5.84, 27.17], [-2.28, 3.98, 27.59], [-1.04, 2.7, 44.68], [1.0, 3.47, 44.02], [-1.03, 4.91, 44.07], [-7.28, 7.11, 43.39], [-0.03, 4.2, 42.03], [-6.28, 8.62, 41.83], [-1.89, 3.3, 40.75], [0.18, 1.84, 40.55], [-0.91, 4.82, 39.28], [-0.88, 2.6, 38.49], [-7.13, 7.01, 38.49], [1.21, 3.32, 37.7], [-1.94, 3.34, 36.43], [0.14, 1.87, 36.24], [-5.85, 8.31, 35.09], [0.39, 3.9, 34.9], [-6.9, 6.84, 33.59], [-0.67, 4.63, 32.86], [1.44, 3.19, 32.9], [-0.63, 2.42, 32.21], [-5.95, 8.41, 30.82], [0.39, 3.85, 30.68], [0.75, 1.42, 29.55], [-1.15, 2.86, 29.26], [-5.2, 5.65, 44.68], [-3.16, 6.41, 44.02], [-5.2, 7.85, 44.07], [-3.12, 4.17, 43.39], [-4.19, 7.14, 42.03], [-2.12, 5.67, 41.83], [-6.05, 6.24, 40.75], [-3.98, 4.78, 40.55], [-5.07, 7.76, 39.28], [-5.05, 5.54, 38.49], [-2.97, 4.07, 38.49], [-2.95, 6.26, 37.7], [-6.1, 6.28, 36.43], [-4.02, 4.81, 36.24], [-1.69, 5.37, 35.09], [-3.77, 6.85, 34.9], [-2.75, 3.91, 33.63], [-4.81, 7.58, 32.77], [-2.76, 6.07, 32.81], [-4.82, 5.37, 31.99], [-1.78, 5.3, 30.74], [-3.65, 6.86, 30.49], [-3.81, 4.46, 29.17], [-5.7, 5.98, 29.42], [1.04, 5.65, 44.68], [3.08, 6.41, 44.02], [1.05, 7.85, 44.07], [-5.2, 10.06, 43.39], [2.05, 7.14, 42.03], [-4.2, 11.56, 41.83], [0.2, 6.24, 40.75], [2.26, 4.78, 40.55], [1.17, 7.76, 39.28], [1.2, 5.54, 38.49], [-5.05, 9.95, 38.49], [3.3, 6.26, 37.7], [0.14, 6.28, 36.43], [2.22, 4.81, 36.24], [-3.77, 11.26, 35.09], [2.47, 6.85, 34.9], [-4.77, 9.76, 33.61], [1.43, 7.6, 32.86], [3.49, 6.09, 32.88], [1.41, 5.39, 32.19], [-3.9, 11.31, 30.82], [2.49, 6.9, 30.63], [2.69, 4.46, 29.38], [0.66, 5.93, 29.65], [-3.12, 8.59, 44.68], [-1.08, 9.35, 44.02], [-3.12, 10.79, 44.07], [-1.03, 7.11, 43.39], [-2.11, 10.08, 42.03], [-0.04, 8.62, 41.83], [-3.97, 9.18, 40.75], [-1.9, 7.73, 40.55], [-2.99, 10.7, 39.28], [-2.97, 8.48, 38.49], [-0.89, 7.01, 38.49], [-0.87, 9.21, 37.7], [-4.02, 9.22, 36.43], [-1.94, 7.75, 36.24], [0.39, 8.31, 35.09], [-1.69, 9.79, 34.9], [-0.69, 6.87, 33.57], [-2.72, 10.52, 32.78], [-0.62, 9.08, 32.78], [-2.69, 8.29, 32.11], [0.48, 8.42, 30.73], [-1.72, 9.67, 30.45], [-1.22, 7.25, 29.33], [-3.76, 9.01, 29.47]], "largest_force_eV_per_A": 0.069}, "notes_on_the_results": {"warnings": ["The joined cell has rearranged, moving an atom of P in InP by 1.7 Å, and another search could end elsewhere.", "The crystals have begun to react or mix, and the values include that. These atoms have lost at least half of their shortest bonds to their own crystal, and are bonded to the other: 1 P of InP (from In to Co)."]}, "run_times": ["structure search with the learned potential PET-MAD and D3 (162 atoms): 347 s on 16 vCPUs (AMD EPYC).", "r²SCAN+rVV10 potentials and edges of a bulk crystal in our DFT code (2 atoms): 13 s on 16 vCPUs (Intel Xeon).", "HSE06 band edges of a bulk crystal in our DFT code (2 atoms): 19 s on 16 vCPUs (Intel Xeon).", "r²SCAN+rVV10 relaxation of a slab in our DFT code, 5 runs (66 to 162 atoms): 48 to 648 s each on 16 vCPUs (AMD EPYC, Intel Xeon).", "r²SCAN+rVV10 single point of a slab in our DFT code, 2 runs (162 atoms): 314 to 391 s each on 60 vCPUs (AMD EPYC, Intel Xeon).", "r²SCAN+rVV10 single point of a slab in our DFT code, 3 runs (66 to 96 atoms): 71 to 850 s each on 16 vCPUs (AMD EPYC, Intel Xeon)."]}